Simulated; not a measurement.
{"material": "P-3m1 Ti₂O(0001) on P-3m1 Ge₂Sb₂Te₅(0001)", "family": "metals on semiconductors and insulators", "design": {"substrate": "Ge2Sb2Te5", "film": "Ti2O", "fit": 1}, "method": "One abrupt interface between two stoichiometric slabs in vacuum, at 0 K, with the film strained to the substrate. Indices are on the axes of each space group's standard setting. Each crystal was relaxed beforehand in r²SCAN+rVV10 in VASP. The learned potential PET-MAD ranked its faces and endings, and with D3 chose the arrangement, and but for magnetic metals and some other magnets set the film's thinning and inner displacements and each slab's far face, which DFT holds as they are. r²SCAN+rVV10 in our DFT code (PAW, 480 eV, dipole correction) relaxed up to 6 Å on each side of the interface, and the same atoms of each slab alone, for up to three pairs of endings. The values are those of the pair with the highest work of separation less the cost of its two cuts, which is the potential's less what the bare slabs gain in DFT. Band edges are those of the unstrained bulk crystals in HSE06, plus any spin–orbit shift from r²SCAN in VASP, lined up by the atoms' potentials in each slab's middle, and followed to the interface along any field there.", "check_against_measurements": {"summary": "The barriers were compared with published measurements on 249 pairs, whatever face was measured and with a pair's two barriers related by its measured gap, and were 0.45 eV off for electrons and 0.53 for holes (root mean square), with the largest misses on wide gaps. Their differences between two substrates under one metal beat predicting none, though for electrons only narrowly without the gaps of over 5 eV, but those between two metals on one substrate didn't: they were 0.44 eV off against 0.38, though 70% of those measured at 0.2 eV or more had the right sign. The works were compared with those of 62 pairs, mostly from liquid drops on ceramics or glass and then raised by 28% (the median by which the solid metals' calculated surface energies exceed their liquids' measured surface tensions), and were 0.76 J/m² too high on average, most of all on nitrides, SiC and diamond, and their differences were worse than predicting none (1.04 against 0.54 J/m²). The dipole is unchecked. Where two metals' barriers were calculated to differ by 0.65 eV or more, the measured difference was typically a third of that, so a ranking of metals is the calculation's, and may not hold in real contacts. The 25 electron barriers that were calculated at 0.6 eV or less, with 1.5 eV or more for holes, were 0.5 eV too low on average. About a fifth of the library was added after this comparison: most of its magnets, ordered alloys and semimetals, every crystal of over 24 atoms, and those with Pr, Nd or a noble gas. Eleven electron barriers with those metals, seven of them Cr's, were then 0.77 eV off, or 0.43 without Cr on BN, which was 2.2 eV too low. Three more were stopped unfinished.", "properties": {"electron barrier": {"bar": "missed, with an error in a change of substrate of 0.63 eV, against a bar of 0.40 and 1.31 for predicting no change", "least_change_taken_as_resolved": "0.65 eV"}, "hole barrier": {"bar": "missed, with an error in a change of substrate of 0.80 eV, against a bar of 0.40 and 1.71 for predicting no change", "least_change_taken_as_resolved": "0.8 eV"}}, "failed": {"a barrier's change between two metals on one substrate": "an error of 0.44 eV, against a bar of 0.40 and 0.38 for predicting no change", "work of separation": "an error in a change of 1.04 J/m², against a bar of 0.45 and 0.54 for predicting no change"}}, "known_limit": "Against measurements of liquid metals on crystals with a gap, this method's works of separation did worse than predicting no change. They are those of ideal, clean faces, and can be many times the measured ones, above all on diamond, SiC and nitrides.", "warnings": ["Spin–orbit coupling may close or invert Ge₂Sb₂Te₅'s gap, which these edges don't allow for, so they may be out by a few tenths of an eV.", "Ge₂Sb₂Te₅ is a small ordered cell, which stands for a crystal whose mixed atoms are usually disordered. Its gap and band edges may differ from a random one's by a few tenths of an eV.", "Nothing tests how far the two crystals would react in time, or whether this interface could be grown. Other faces, endings or oxygen contents can give very different values."], "caution": "Some of these results are doubtful; see the notes after them.", "substrate": {"formula": "Ge2Sb2Te5", "space_group": "P-3m1", "lattice_lengths_A": [4.243, 4.243, 17.33], "face": "(0001)", "cells_in_the_ending": 1, "outer_planes_before_relaxing": "Te, Sb at 1.7 Å", "on_the_relaxed_bare_face": "each element's outermost atom lies at a depth of 0.0 Å for Te, 1.7 Å for Sb and 5.4 Å for Ge", "hse06_gap_eV": 0.33, "r2scan_rvv10_gap_without_spin_orbit_coupling_eV": 0.37, "spin_orbit_coupling_included": true, "bare_ionisation_energy_eV": 4.68, "bare_electron_affinity_eV": 4.35}, "film": {"formula": "Ti2O", "space_group": "P-3m1", "lattice_lengths_A": [2.948, 2.948, 4.814], "face": "(0001)", "cells_in_the_ending": 1, "outer_planes_before_relaxing": "Ti, Ti at 2.2 Å", "on_the_relaxed_bare_face": "each element's outermost atom lies at a depth of 0.0 Å for Ti and 3.6 Å for O", "note": "The lattice lengths are the unstrained crystal's, and the bare levels the strained film's.", "bare_work_function_eV": 4.86}, "fit": "9 cells of Ti₂O(0001) on 4 of Ge₂Sb₂Te₅(0001), with [1-210] along [11-20], in 62.4 Å² and 153 atoms; the film is strained by −4.0% and −4.0% in the plane and +3.0% along its normal", "values": {"electron_barrier_eV": -0.13, "hole_barrier_eV": 0.47, "work_of_separation_J_per_m2": 1.8, "shortest_distance_across_A": 2.69, "interface_dipole_eV": 0.64}, "standard_errors": {"electron_barrier_eV": 0.2, "hole_barrier_eV": 0.2, "interface_dipole_eV": 0.2}, "definitions": {"electron_barrier_eV": "The substrate's conduction edge less the Fermi level.", "hole_barrier_eV": "The Fermi level less the substrate's valence edge.", "work_of_separation_J_per_m2": "The energy to part the interface into two relaxed slabs, with the film still strained.", "shortest_distance_across_A": "The shortest distance between an atom of the substrate and one of the film.", "interface_dipole_eV": "How far joining raises the film's levels against the substrate's, from where a common vacuum level puts them.", "standard_errors": "Rough allowances for tied endings, a field in a slab, charge in r²SCAN's bands or a semimetal's gap on the k-mesh. They aren't statistical, and leave out the method's own error."}, "search": ["the learned potential PET-MAD, with D3's dispersion, relaxed 32 placings of 2 pairs of endings, and has a work of separation of 2.19 J/m² for this one", "Ge₂Sb₂Te₅ ends, before relaxing and in one cell of its face, in Te, Sb at 1.7 Å", "Ti₂O ends, before relaxing and in one cell of its face, in Ti, Ti at 2.2 Å"], "other_endings": [], "bonding": "shortest distance across 2.69 Å (Ti–Te, the film's atom first); contacts within 1.17 times their covalent radii and 0.7 Å of both atoms' shortest: Ti–Te 19.2 per nm² at 2.69–3.01 Å", "structure": {"cell_A": [[8.487, 0.0, 0.0], [-4.243, 7.35, 0.0], [0.0, 0.0, 60.48]], "symbols": "Te Sb Te Ge Te Ge Te Sb Te Te Sb Te Ge Te Ge Te Sb Te Te Sb Te Ge Te Ge Te Sb Te Te Sb Te Ge Te Ge Te Sb Te Te Sb Te Ge Te Ge Te Sb Te Te Sb Te Ge Te Ge Te Sb Te Te Sb Te Ge Te Ge Te Sb Te Te Sb Te Ge Te Ge Te Sb Te O Ti Ti O Ti Ti O Ti Ti O Ti Ti O Ti Ti O Ti Ti O Ti Ti O Ti Ti O Ti Ti O Ti Ti O Ti Ti O Ti Ti O Ti Ti O Ti Ti O Ti Ti O Ti Ti O Ti Ti O Ti Ti O Ti Ti O Ti Ti O Ti Ti O Ti Ti O Ti Ti O Ti Ti O Ti Ti O Ti Ti O Ti Ti", "substrate_atoms": 72, "positions_from_the_learned_potential_A": [[2.12, 1.23, 6.55], [0.01, 0.0, 8.26], [0.0, 2.45, 10.27], [2.12, 1.22, 11.93], [0.0, 0.0, 13.65], [0.0, 2.45, 15.37], [2.12, 1.22, 17.03], [0.0, 0.0, 19.06], [0.0, 2.45, 20.76], [2.12, 1.22, 23.87], [0.0, 0.0, 25.57], [0.0, 2.45, 27.6], [2.12, 1.22, 29.26], [0.0, 0.0, 30.98], [0.0, 2.45, 32.7], [2.11, 1.27, 34.54], [-4.22, 7.32, 36.4], [-0.15, 2.35, 38.4], [0.0, 4.9, 6.55], [-2.12, 3.68, 8.26], [-2.12, 6.13, 10.27], [0.0, 4.9, 11.93], [-2.12, 3.67, 13.65], [-2.12, 6.12, 15.37], [0.0, 4.9, 17.03], [-2.12, 3.67, 19.06], [-2.12, 6.12, 20.76], [0.0, 4.9, 23.87], [-2.12, 3.67, 25.57], [-2.12, 6.12, 27.6], [0.0, 4.9, 29.26], [-2.12, 3.67, 30.98], [-2.12, 6.12, 32.7], [0.03, 4.88, 34.54], [-2.13, 3.7, 36.41], [-2.1, 6.13, 38.47], [6.37, 1.23, 6.55], [4.25, 0.0, 8.26], [4.25, 2.45, 10.27], [6.36, 1.22, 11.93], [4.24, 0.0, 13.65], [4.24, 2.45, 15.37], [6.36, 1.22, 17.03], [4.24, 0.0, 19.06], [4.24, 2.45, 20.76], [6.36, 1.22, 23.87], [4.24, 0.0, 25.57], [4.24, 2.45, 27.6], [6.36, 1.22, 29.26], [4.24, 0.0, 30.98], [4.24, 2.45, 32.7], [6.36, 1.22, 34.68], [-0.02, 7.34, 36.42], [4.34, 2.4, 38.36], [4.25, 4.9, 6.55], [2.13, 3.68, 8.26], [2.12, 6.13, 10.27], [4.24, 4.9, 11.93], [2.12, 3.67, 13.65], [2.12, 6.12, 15.37], [4.24, 4.9, 17.03], [2.12, 3.67, 19.06], [2.12, 6.12, 20.76], [4.24, 4.9, 23.87], [2.12, 3.67, 25.57], [2.12, 6.12, 27.6], [4.24, 4.9, 29.26], [2.12, 3.67, 30.98], [2.12, 6.12, 32.7], [4.18, 4.87, 34.55], [2.1, 3.67, 36.35], [2.14, 6.26, 38.39], [6.28, 1.21, 53.93], [-0.8, 2.03, 52.99], [7.7, 0.4, 50.62], [6.28, 1.21, 49.3], [-0.79, 2.03, 47.94], [7.7, 0.4, 45.68], [6.29, 1.22, 44.31], [-0.8, 2.04, 42.98], [7.64, 0.44, 40.58], [-0.8, 3.66, 53.93], [0.62, 4.48, 52.99], [0.62, 2.85, 50.62], [-0.79, 3.66, 49.3], [0.62, 4.48, 47.94], [0.62, 2.85, 45.69], [-0.81, 3.66, 44.33], [0.62, 4.49, 43.1], [0.68, 2.89, 40.88], [0.62, 6.11, 53.93], [2.03, 6.93, 52.99], [2.04, 5.3, 50.62], [0.62, 6.11, 49.3], [2.04, 6.93, 47.94], [2.04, 5.31, 45.69], [0.63, 6.15, 44.33], [2.04, 6.95, 42.98], [2.03, 5.26, 40.87], [0.62, 1.21, 53.93], [2.03, 2.03, 52.99], [2.04, 0.4, 50.62], [0.62, 1.21, 49.3], [2.04, 2.03, 47.94], [2.04, 0.4, 45.68], [0.61, 1.21, 44.33], [2.04, 2.03, 43.08], [2.03, 0.47, 40.75], [2.03, 3.66, 53.93], [3.45, 4.48, 52.99], [3.45, 2.85, 50.62], [2.04, 3.66, 49.3], [3.45, 4.48, 47.94], [3.46, 2.85, 45.69], [2.05, 3.67, 44.37], [3.46, 4.48, 43.07], [3.43, 2.86, 40.86], [3.45, 6.11, 53.93], [-3.63, 6.93, 52.99], [4.87, 5.3, 50.62], [3.45, 6.11, 49.3], [-3.62, 6.93, 47.94], [4.87, 5.3, 45.67], [3.46, 6.14, 44.33], [-3.63, 6.94, 42.97], [4.81, 5.28, 40.72], [3.45, 1.21, 53.93], [4.86, 2.03, 52.99], [4.87, 0.4, 50.62], [3.45, 1.21, 49.3], [4.86, 2.03, 47.94], [4.87, 0.4, 45.68], [3.48, 1.21, 44.33], [4.89, 2.03, 42.98], [4.9, 0.42, 40.53], [4.86, 3.66, 53.93], [-2.21, 4.48, 52.99], [6.28, 2.85, 50.62], [4.87, 3.66, 49.3], [-2.21, 4.48, 47.94], [6.29, 2.85, 45.68], [4.89, 3.66, 44.33], [-2.21, 4.47, 42.97], [6.29, 2.8, 40.55], [-2.21, 6.11, 53.93], [-0.8, 6.93, 52.99], [-0.79, 5.3, 50.62], [-2.21, 6.11, 49.3], [-0.79, 6.93, 47.94], [-0.79, 5.3, 45.68], [-2.2, 6.12, 44.29], [-0.77, 6.95, 42.97], [-0.73, 5.26, 40.78]], "relaxed_positions_A": [[2.12, 1.23, 6.55], [0.01, 0.0, 8.26], [0.0, 2.45, 10.27], [2.12, 1.22, 11.93], [0.0, 0.0, 13.65], [0.0, 2.45, 15.37], [2.12, 1.22, 17.03], [0.0, 0.0, 19.06], [0.0, 2.45, 20.76], [2.12, 1.22, 23.87], [0.0, 0.0, 25.57], [0.0, 2.45, 27.6], [2.12, 1.22, 29.26], [0.0, 0.0, 30.98], [0.0, 2.45, 32.7], [2.13, 1.24, 34.39], [-4.26, 7.36, 36.47], [-0.11, 2.4, 38.36], [0.0, 4.9, 6.55], [-2.12, 3.68, 8.26], [-2.12, 6.13, 10.27], [0.0, 4.9, 11.93], [-2.12, 3.67, 13.65], [-2.12, 6.12, 15.37], [0.0, 4.9, 17.03], [-2.12, 3.67, 19.06], [-2.12, 6.12, 20.76], [0.0, 4.9, 23.87], [-2.12, 3.67, 25.57], [-2.12, 6.12, 27.6], [0.0, 4.9, 29.26], [-2.12, 3.67, 30.98], [-2.12, 6.12, 32.7], [0.02, 4.89, 34.35], [-2.15, 3.68, 36.45], [-2.06, 6.11, 38.47], [6.37, 1.23, 6.55], [4.25, 0.0, 8.26], [4.25, 2.45, 10.27], [6.36, 1.22, 11.93], [4.24, 0.0, 13.65], [4.24, 2.45, 15.37], [6.36, 1.22, 17.03], [4.24, 0.0, 19.06], [4.24, 2.45, 20.76], [6.36, 1.22, 23.87], [4.24, 0.0, 25.57], [4.24, 2.45, 27.6], [6.36, 1.22, 29.26], [4.24, 0.0, 30.98], [4.24, 2.45, 32.7], [6.42, 1.2, 34.55], [-0.0, 7.38, 36.46], [4.25, 2.46, 38.32], [4.25, 4.9, 6.55], [2.13, 3.68, 8.26], [2.12, 6.13, 10.27], [4.24, 4.9, 11.93], [2.12, 3.67, 13.65], [2.12, 6.12, 15.37], [4.24, 4.9, 17.03], [2.12, 3.67, 19.06], [2.12, 6.12, 20.76], [4.24, 4.9, 23.87], [2.12, 3.67, 25.57], [2.12, 6.12, 27.6], [4.24, 4.9, 29.26], [2.12, 3.67, 30.98], [2.12, 6.12, 32.7], [4.23, 4.88, 34.39], [2.06, 3.69, 36.18], [2.11, 6.2, 38.34], [6.29, 1.22, 53.9], [-0.78, 2.03, 52.96], [7.71, 0.4, 50.59], [6.29, 1.22, 49.27], [-0.78, 2.03, 47.92], [7.7, 0.4, 45.68], [6.29, 1.22, 44.31], [-0.79, 2.03, 42.94], [7.64, 0.44, 40.5], [-0.78, 3.67, 53.9], [0.63, 4.48, 52.96], [0.64, 2.85, 50.59], [-0.78, 3.67, 49.27], [0.64, 4.48, 47.92], [0.62, 2.85, 45.69], [-0.8, 3.67, 44.34], [0.64, 4.49, 43.07], [0.66, 2.87, 40.89], [0.63, 6.12, 53.9], [2.05, 6.93, 52.96], [2.05, 5.3, 50.59], [0.64, 6.12, 49.27], [2.05, 6.93, 47.92], [2.04, 5.31, 45.69], [0.63, 6.14, 44.34], [2.04, 6.96, 42.93], [2.05, 5.28, 40.88], [0.63, 1.22, 53.9], [2.05, 2.03, 52.96], [2.05, 0.4, 50.59], [0.64, 1.22, 49.27], [2.05, 2.03, 47.92], [2.04, 0.4, 45.68], [0.62, 1.2, 44.33], [2.05, 2.04, 43.06], [2.04, 0.47, 40.78], [2.05, 3.67, 53.9], [3.46, 4.48, 52.96], [3.47, 2.85, 50.59], [2.05, 3.67, 49.27], [3.46, 4.48, 47.92], [3.47, 2.85, 45.69], [2.05, 3.67, 44.39], [3.46, 4.48, 43.05], [3.46, 2.86, 40.88], [3.46, 6.12, 53.9], [-3.61, 6.93, 52.96], [4.88, 5.3, 50.59], [3.46, 6.12, 49.27], [-3.61, 6.93, 47.92], [4.88, 5.31, 45.68], [3.46, 6.14, 44.33], [-3.64, 6.95, 42.92], [4.82, 5.28, 40.75], [3.46, 1.22, 53.9], [4.87, 2.03, 52.96], [4.88, 0.4, 50.59], [3.46, 1.22, 49.27], [4.88, 2.03, 47.92], [4.87, 0.41, 45.69], [3.48, 1.21, 44.33], [4.9, 2.02, 42.92], [4.92, 0.41, 40.44], [4.88, 3.67, 53.9], [-2.2, 4.48, 52.96], [6.29, 2.85, 50.59], [4.88, 3.67, 49.27], [-2.19, 4.48, 47.92], [6.29, 2.86, 45.68], [4.89, 3.66, 44.33], [-2.2, 4.45, 42.92], [6.3, 2.78, 40.49], [-2.2, 6.12, 53.9], [-0.78, 6.93, 52.96], [-0.78, 5.3, 50.59], [-2.19, 6.12, 49.27], [-0.78, 6.93, 47.92], [-0.79, 5.31, 45.68], [-2.2, 6.12, 44.3], [-0.75, 6.96, 42.92], [-0.73, 5.27, 40.8]], "largest_force_eV_per_A": 0.051}, "notes_on_the_results": {"warnings": ["The Fermi level has reached r²SCAN's own conduction band, whose carriers hold it back, so the barriers are less sure. The edges are read just behind the relaxed atoms.", "A negative barrier's size isn't reliable, since the edges were corrected after the charge had settled, and the k-mesh misses the band's extremum. It means that there is little or no barrier, and that the other is about the gap."]}, "run_times": ["structure search with the learned potential PET-MAD and D3 (153 atoms): 208 s on 16 vCPUs (AMD EPYC).", "r²SCAN+rVV10 potentials and edges of a bulk crystal in our DFT code (9 atoms): 9 s on 16 vCPUs (AMD EPYC).", "HSE06 band edges of a bulk crystal in our DFT code (9 atoms): 17 s on 16 vCPUs (AMD EPYC).", "r²SCAN+rVV10 relaxation of a slab in our DFT code, 3 runs (72 to 153 atoms): 81 to 350 s each on 16 vCPUs (AMD EPYC, Intel Xeon).", "r²SCAN+rVV10 single point of a slab in our DFT code, 3 runs (72 to 153 atoms): 109 to 470 s each on 16 vCPUs (AMD EPYC, Intel Xeon)."]}